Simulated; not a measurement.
{"material": "P-4m2 AlGaAs₂(112) [zincblende (110)] on I23 Bi₁₂GeO₂₀(110)", "family": "junctions of semiconductors and insulators", "design": {"substrate": "Bi12GeO20", "film": "AlGaAs2", "fit": 1}, "method": "One abrupt interface between two stoichiometric slabs in vacuum, at 0 K, with the film strained to the substrate. Indices are on the axes of each space group's standard setting. Each crystal was relaxed beforehand in r²SCAN+rVV10 in VASP. The learned potential PET-MAD ranked its faces and endings, and with D3 chose the arrangement, and but for magnetic metals and some other magnets set the film's thinning and inner displacements and each slab's far face, which DFT holds as they are. r²SCAN+rVV10 in our DFT code (PAW, 480 eV, dipole correction) relaxed up to 6 Å on each side of the interface, and the same atoms of each slab alone, for up to three pairs of endings. The values are those of the pair with the highest work of separation less the cost of its two cuts, which is the potential's less what the bare slabs gain in DFT. Band edges are those of the unstrained bulk crystals in HSE06, plus any spin–orbit shift, lined up by the atoms' potentials in each slab's middle, and followed to the interface along any field there. The spin–orbit shifts of Bi₁₂GeO₂₀ are HSE06's own, on that build. They're how far the whole zone's edges move, against the mean potential, when the coupling is turned on. The spin–orbit shifts of AlGaAs₂ are from r²SCAN in VASP.", "check_against_measurements": {"summary": "The valence offsets were compared with published measurements on 103 pairs, whatever face was measured, and the conduction offsets on 40, many of them derived from measured gaps. They were 0.91 and 0.93 eV off (root mean square). Half of the valence offsets were within 0.38 eV, but 19 missed by over 1 eV, and the worst by 3.9 eV. Sorted afterwards, those with a face that is said to be made neutral by a partly filled plane, or with a warning of a field, did no better than predicting no change, and those with a gap of over 6 eV were about 1.2 eV off. The work and the dipole are unchecked. About a fifth of the library was added after this comparison: most of its magnets, ordered alloys and semimetals, every crystal of over 24 atoms, and those with Pr, Nd or a noble gas.", "properties": {"valence offset": {"bar": "missed, with a mean error in a change of 0.92 eV, against a bar of 0.35 and 1.76 for predicting no change", "least_change_taken_as_resolved": "0.95 eV"}, "conduction offset": {"bar": "missed, with a mean error in a change of 0.70 eV, against a bar of 0.35 and 1.42 for predicting no change", "least_change_taken_as_resolved": "0.95 eV"}}}, "warnings": ["Only those faces of Bi₁₂GeO₂₀ that have small cells were tried, so it may have one of lower energy.", "AlGaAs₂ is a small ordered cell, which stands for a crystal whose mixed atoms are usually disordered. Its gap and band edges may differ from a random one's by a few tenths of an eV.", "Nothing tests how far the two crystals would react in time, or whether this interface could be grown. Other faces, endings or oxygen contents can give very different values."], "caution": "Some of these results are doubtful; see the notes after them.", "substrate": {"formula": "Bi12GeO20", "space_group": "I23", "lattice_lengths_A": [10.113, 10.113, 10.113], "face": "(110)", "cells_in_the_ending": 1, "outer_planes_before_relaxing": "Bi, O₄ at 0.9 Å, Bi₂ at 1.3 Å, O₂ at 1.8 Å (the cut goes through a plane of Bi₂, and leaves it partly filled, with Bi)", "on_the_relaxed_bare_face": "each element's outermost atom lies at a depth of 0.0 Å for Bi, 0.3 Å for O and 3.3 Å for Ge", "hse06_gap_eV": 3.22, "r2scan_rvv10_gap_without_spin_orbit_coupling_eV": 2.82, "spin_orbit_coupling_included": true, "bare_ionisation_energy_eV": 6.24, "bare_electron_affinity_eV": 3.02}, "film": {"formula": "AlGaAs2", "space_group": "P-4m2", "lattice_lengths_A": [3.996, 3.996, 5.672], "face": "(112)", "cells_in_the_ending": 1, "outer_planes_before_relaxing": "AlGaAs₂, AlGaAs₂ at 2.0 Å", "on_the_relaxed_bare_face": "each element's outermost atom lies at a depth of 0.0 Å for As, 0.7 Å for Ga and 0.7 Å for Al", "note": "The lattice lengths are the unstrained crystal's, and the bare levels the strained film's.", "hse06_gap_eV": 1.75, "r2scan_rvv10_gap_without_spin_orbit_coupling_eV": 1.46, "spin_orbit_coupling_included": true, "bare_ionisation_energy_eV": 5.58, "bare_electron_affinity_eV": 3.83}, "fit": "3 cells of AlGaAs₂(112) on 2 of Bi₁₂GeO₂₀(110), with [20-1] along [001], in 144.6 Å² and 330 atoms; the film is strained by +3.3% and +3.1% in the plane and −1.6% along its normal", "values": {"valence_offset_eV": 1.48, "conduction_offset_eV": 0.01, "work_of_separation_J_per_m2": 0.77, "shortest_distance_across_A": 1.74, "interface_dipole_eV": 0.81, "alignment": "between types I and II, as the two conduction edges are nearly level"}, "standard_errors": {}, "definitions": {"valence_offset_eV": "The film's valence edge less the substrate's.", "conduction_offset_eV": "The film's conduction edge less the substrate's.", "work_of_separation_J_per_m2": "The energy to part the interface into two relaxed slabs, with the film still strained.", "shortest_distance_across_A": "The shortest distance between an atom of the substrate and one of the film.", "interface_dipole_eV": "How far joining raises the film's levels against the substrate's, from where a common vacuum level puts them."}, "search": ["the learned potential PET-MAD, with D3's dispersion, relaxed 32 placings, and has a work of separation of 0.77 J/m² for this one", "Bi₁₂GeO₂₀ ends, before relaxing and in one cell of its face, in Bi, O₄ at 0.9 Å, Bi₂ at 1.3 Å, O₂ at 1.8 Å (the cut goes through a plane of Bi₂, and leaves it partly filled, with Bi)", "AlGaAs₂ ends, before relaxing and in one cell of its face, in AlGaAs₂, AlGaAs₂ at 2.0 Å", "AlGaAs₂'s indices are on its ordered cell's axes, and its (112) is the (110) face of its parent zincblende"], "other_endings": [], "bonding": "shortest distance across 1.74 Å (Al–O, the film's atom first); contacts within 1.17 times their covalent radii and 0.7 Å of both atoms' shortest: Al–O 1.4 per nm² at 1.74–1.76 Å, Ga–O 0.7 per nm² at 1.90 Å, As–Bi 1.4 per nm² at 2.79–2.91 Å, Ga–Bi 0.7 per nm² at 3.02 Å", "structure": {"cell_A": [[5.839, 8.257, 0.0], [-11.677, 8.257, 0.0], [0.0, 0.0, 56.0]], "symbols": "Bi O O O O Bi Bi O O O Bi Bi Bi O Ge O O O O O Bi Bi Bi O O O Bi Bi O O O O Bi Bi O O O O Bi Bi O O O Bi Bi Bi O Ge O O O O O Bi Bi Bi O O O Bi Bi O O O O Bi Bi O O O O Bi Bi O O O Bi Bi Bi O Ge O O O O O Bi Bi Bi O O O Bi Bi O O O O Bi Bi O O O O Bi Bi O O O Bi Bi Bi O Ge O O O O O Bi Bi Bi O O O Bi Bi O O O O Bi Bi O O O O Bi Bi O O O Bi Bi Bi O Ge O O O O O Bi Bi Bi O O O Bi Bi O O O O Bi Bi O O O O Bi Bi O O O Bi Bi Bi O Ge O O O O O Bi Bi Bi O O O Bi Bi O O O O Bi As Ga Al As As Ga Al As As Ga Al As As Ga Al As As Ga Al As As Ga Al As As Ga Al As As Ga Al As As Ga Al As As Ga Al As As Ga Al As As Ga Al As As Ga Al As As Ga Al As As Ga Al As As Ga Al As As Ga Al As As Ga Al As As Ga Al As As Ga Al As As Ga Al As As Ga Al As As Ga Al As As Ga Al As As Ga Al As As Ga Al As As Ga Al As As Ga Al As As Ga Al As As Ga Al As As Ga Al As As Ga Al As As Ga Al As", "substrate_atoms": 198, "positions_from_the_learned_potential_A": [[-7.69, 12.15, 6.69], [-7.1, 14.34, 6.99], [2.21, 4.74, 7.29], [-1.0, 3.81, 7.38], [2.11, 8.01, 7.52], [-5.06, 13.93, 7.83], [-8.72, 8.46, 7.88], [-8.19, 10.46, 8.04], [-6.43, 12.4, 8.47], [-10.96, 9.15, 8.65], [2.96, 6.45, 8.51], [0.62, 3.51, 8.63], [-5.6, 10.36, 8.99], [0.5, 5.67, 9.16], [-11.63, 8.31, 10.01], [-4.63, 8.33, 10.05], [-2.38, 6.57, 9.91], [-8.31, 8.29, 9.98], [-1.13, 3.2, 10.08], [-6.59, 10.64, 10.86], [0.08, 6.32, 11.08], [-8.7, 10.12, 11.16], [-6.79, 13.19, 11.4], [-11.04, 9.0, 11.52], [2.17, 6.31, 11.68], [0.75, 4.04, 11.91], [-0.93, 2.83, 12.21], [3.04, 8.07, 12.42], [-5.07, 12.91, 12.57], [-8.16, 8.83, 12.74], [-7.99, 11.99, 12.79], [-6.98, 14.9, 12.83], [-2.16, 7.54, 13.57], [1.99, 4.6, 13.64], [1.78, 2.51, 14.38], [-3.55, 8.85, 14.42], [2.29, 7.63, 14.47], [-0.74, 3.65, 14.65], [-8.0, 9.68, 14.79], [-5.78, 12.45, 15.0], [-5.24, 14.44, 15.33], [-9.38, 8.29, 15.5], [-8.17, 13.22, 15.74], [0.12, 2.15, 15.82], [3.67, 7.55, 16.04], [0.12, 6.29, 16.15], [-5.24, 9.75, 16.33], [-8.76, 12.39, 17.18], [1.15, 4.13, 17.18], [-8.17, 10.71, 17.18], [-5.33, 12.39, 17.18], [1.78, 7.36, 17.18], [-0.74, 6.56, 18.04], [-5.78, 10.47, 18.21], [-5.78, 14.24, 18.33], [-9.69, 9.09, 18.54], [3.51, 4.96, 18.63], [-0.74, 2.17, 18.86], [3.69, 8.13, 19.04], [1.99, 6.96, 19.36], [0.12, 3.94, 19.57], [-7.99, 8.78, 19.72], [-5.24, 12.96, 19.89], [-2.15, 7.86, 19.94], [1.78, 2.51, 19.98], [-8.0, 11.66, 20.72], [-3.85, 8.73, 20.8], [-6.98, 14.9, 21.53], [2.29, 4.72, 21.57], [-0.63, 3.5, 21.62], [2.18, 7.78, 21.8], [-5.08, 13.81, 21.94], [-8.7, 8.32, 22.16], [-8.14, 10.32, 22.46], [-6.48, 12.45, 22.76], [0.61, 0.93, 22.74], [3.05, 6.28, 22.97], [0.76, 3.44, 23.22], [-5.79, 10.44, 23.28], [0.58, 5.6, 23.6], [0.07, 0.13, 24.2], [-4.58, 8.19, 24.39], [-5.06, 15.03, 24.21], [0.43, 8.24, 24.35], [-4.1, 11.47, 24.27], [-6.39, 10.32, 25.3], [-0.17, 6.47, 25.36], [-8.43, 9.93, 25.87], [-6.6, 13.85, 25.95], [-10.95, 9.23, 25.6], [2.02, 6.5, 26.38], [0.74, 3.95, 26.42], [-0.63, 2.38, 26.61], [2.53, 8.52, 26.97], [-4.81, 13.13, 26.63], [-7.96, 8.45, 27.38], [-8.0, 12.29, 26.56], [-6.87, 14.94, 27.72], [2.15, 4.82, 27.67], [-4.77, 3.89, 6.69], [-4.18, 6.09, 6.99], [-6.55, 4.74, 7.29], [-3.92, 12.06, 7.38], [-6.65, 8.01, 7.52], [-2.14, 5.68, 7.83], [0.04, 8.46, 7.88], [0.57, 10.46, 8.04], [-3.51, 4.15, 8.47], [-2.21, 9.15, 8.65], [-5.8, 6.45, 8.51], [-2.3, 11.77, 8.63], [-2.68, 2.1, 8.99], [-2.42, 13.93, 9.16], [-2.88, 8.31, 10.01], [4.12, 8.33, 10.05], [-5.3, 14.83, 9.91], [0.44, 8.29, 9.98], [-4.05, 11.46, 10.08], [2.17, 10.64, 10.86], [-8.68, 6.32, 11.08], [0.05, 10.12, 11.16], [-3.87, 4.93, 11.4], [-2.29, 9.0, 11.52], [-6.58, 6.31, 11.68], [-2.17, 12.3, 11.91], [-3.85, 11.08, 12.21], [-5.72, 8.07, 12.42], [-2.15, 4.65, 12.57], [0.59, 8.83, 12.74], [-5.07, 3.74, 12.79], [-4.06, 6.64, 12.83], [-5.08, 15.79, 13.57], [-0.93, 12.86, 13.64], [-1.14, 10.77, 14.38], [-0.63, 0.59, 14.42], [-6.47, 7.63, 14.47], [-3.65, 11.91, 14.65], [0.76, 9.68, 14.79], [-2.86, 4.19, 15.0], [-2.33, 6.19, 15.33], [-0.63, 8.29, 15.5], [-5.25, 4.96, 15.74], [-2.8, 10.41, 15.82], [-5.08, 7.55, 16.04], [-8.64, 6.29, 16.15], [3.51, 9.75, 16.33], [-5.84, 4.13, 17.18], [-1.77, 12.39, 17.18], [0.59, 10.71, 17.18], [-2.41, 4.13, 17.18], [-6.98, 7.36, 17.18], [-3.65, 14.82, 18.04], [-2.86, 2.21, 18.21], [-2.86, 5.98, 18.33], [-0.93, 9.09, 18.54], [-5.25, 4.96, 18.63], [-3.65, 10.43, 18.86], [-5.07, 8.13, 19.04], [-6.77, 6.96, 19.36], [-2.8, 12.2, 19.57], [0.77, 8.78, 19.72], [-2.33, 4.71, 19.89], [-10.91, 7.86, 19.94], [-1.14, 10.77, 19.98], [0.76, 11.66, 20.72], [4.91, 8.73, 20.8], [-4.06, 6.64, 21.53], [-6.47, 4.72, 21.57], [-3.55, 11.76, 21.62], [-6.57, 7.78, 21.8], [-2.16, 5.55, 21.94], [0.06, 8.32, 22.16], [0.61, 10.3, 22.47], [-3.51, 4.18, 22.75], [-2.34, 9.15, 22.82], [-5.72, 6.24, 22.96], [-2.18, 11.73, 23.19], [-2.78, 2.16, 23.38], [-2.4, 13.93, 23.42], [-2.8, 8.34, 24.31], [4.17, 8.27, 24.29], [-2.17, 6.7, 24.24], [-8.31, 8.34, 24.34], [-1.08, 3.11, 24.5], [2.17, 10.5, 25.26], [-8.85, 6.45, 25.29], [-0.07, 10.2, 25.47], [-3.43, 4.72, 26.05], [-2.34, 9.25, 25.71], [-6.48, 6.48, 25.75], [-2.12, 12.26, 26.0], [-3.92, 11.23, 26.4], [-5.24, 8.03, 26.46], [-2.33, 3.91, 27.72], [0.51, 8.99, 27.07], [-5.29, 3.88, 26.7], [-3.92, 6.53, 27.03], [-6.79, 5.13, 27.47], [-10.81, 9.39, 49.31], [-2.62, 4.85, 48.66], [-0.69, 11.72, 48.66], [2.83, 8.0, 49.3], [-0.04, 9.91, 47.17], [0.43, 2.38, 47.22], [2.37, 9.26, 47.24], [-2.0, 3.04, 47.15], [2.87, 7.9, 45.22], [-0.55, 11.36, 45.19], [-2.5, 4.46, 45.18], [-10.77, 9.26, 45.19], [-1.99, 3.05, 43.23], [2.37, 9.27, 43.23], [0.43, 2.4, 43.22], [-0.05, 9.94, 43.22], [-10.75, 9.24, 41.26], [-2.5, 4.46, 41.26], [-0.55, 11.34, 41.25], [2.86, 7.88, 41.25], [-0.05, 9.93, 39.29], [0.41, 2.39, 39.29], [2.37, 9.28, 39.28], [-2.01, 3.06, 39.28], [2.86, 7.86, 37.32], [-0.57, 11.33, 37.32], [-2.51, 4.46, 37.32], [-10.78, 9.25, 37.31], [-2.01, 3.04, 35.35], [2.35, 9.26, 35.35], [0.41, 2.39, 35.35], [-0.08, 9.93, 35.35], [-10.76, 9.24, 33.37], [-2.51, 4.43, 33.35], [-0.61, 11.37, 33.46], [2.87, 7.86, 33.4], [-0.06, 9.75, 31.67], [0.4, 2.31, 31.32], [2.38, 9.37, 31.52], [-1.99, 3.08, 31.33], [2.77, 7.88, 29.68], [1.06, 6.18, 30.16], [-2.47, 4.56, 29.36], [-10.85, 9.4, 29.2], [-3.02, 12.15, 49.31], [5.16, 7.6, 48.66], [1.26, 6.21, 48.66], [-6.9, 10.75, 49.3], [1.9, 4.41, 47.17], [-3.46, 13.39, 47.22], [-7.36, 12.02, 47.24], [-5.89, 14.05, 47.15], [-6.86, 10.65, 45.22], [1.4, 5.85, 45.19], [-6.39, 15.47, 45.18], [-2.98, 12.01, 45.19], [-5.88, 14.06, 43.23], [-7.36, 12.03, 43.23], [-3.46, 13.41, 43.22], [1.9, 4.44, 43.22], [-2.97, 12.0, 41.26], [-6.39, 15.46, 41.26], [1.4, 5.84, 41.25], [-6.87, 10.63, 41.25], [1.89, 4.42, 39.29], [-3.48, 13.4, 39.29], [-7.37, 12.03, 39.28], [-5.9, 14.07, 39.28], [-6.87, 10.61, 37.32], [1.38, 5.83, 37.32], [-6.4, 15.47, 37.32], [-2.99, 12.0, 37.31], [-5.91, 14.05, 35.35], [-7.38, 12.02, 35.35], [-3.49, 13.4, 35.35], [1.87, 4.43, 35.35], [-3.01, 12.05, 33.36], [-6.37, 15.45, 33.34], [1.39, 5.83, 33.42], [-6.89, 10.65, 33.35], [1.9, 4.35, 31.51], [-3.49, 13.5, 31.34], [-7.3, 12.06, 31.35], [-5.9, 14.13, 31.28], [-6.8, 10.83, 29.3], [-8.37, 8.88, 29.18], [-6.48, 15.57, 29.29], [-2.91, 11.92, 29.49], [-1.08, 6.64, 49.31], [-4.57, 10.35, 48.66], [-8.47, 8.96, 48.66], [-4.96, 5.24, 49.3], [-7.83, 7.16, 47.17], [-1.52, 7.89, 47.22], [-5.41, 6.51, 47.24], [-3.94, 8.54, 47.15], [-4.92, 5.15, 45.22], [-8.33, 8.6, 45.19], [-4.44, 9.97, 45.18], [-1.04, 6.51, 45.19], [-3.93, 8.56, 43.23], [-5.41, 6.52, 43.23], [-1.51, 7.9, 43.22], [-7.84, 7.19, 43.22], [-1.02, 6.49, 41.26], [-4.44, 9.96, 41.26], [-8.33, 8.59, 41.25], [-4.92, 5.12, 41.25], [-7.84, 7.18, 39.29], [-1.53, 7.89, 39.29], [-5.42, 6.52, 39.28], [-3.96, 8.56, 39.28], [-4.93, 5.11, 37.32], [-8.35, 8.58, 37.32], [-4.45, 9.96, 37.32], [-1.05, 6.49, 37.31], [-3.96, 8.55, 35.35], [-5.44, 6.51, 35.35], [-1.54, 7.89, 35.35], [-7.86, 7.18, 35.35], [-1.04, 6.45, 33.42], [-4.48, 9.99, 33.41], [-8.34, 8.58, 33.31], [-4.96, 5.12, 33.4], [-7.89, 7.28, 31.21], [-1.56, 7.76, 31.39], [-5.53, 6.53, 31.45], [-3.96, 8.46, 31.49], [-4.92, 5.01, 29.69], [-0.63, 11.5, 30.22], [-4.61, 10.27, 30.07], [-1.1, 6.64, 29.26]], "relaxed_positions_A": [[-7.69, 12.15, 6.69], [-7.1, 14.34, 6.99], [2.21, 4.74, 7.29], [-1.0, 3.81, 7.38], [2.11, 8.01, 7.52], [-5.06, 13.93, 7.83], [-8.72, 8.46, 7.88], [-8.19, 10.46, 8.04], [-6.43, 12.4, 8.47], [-10.96, 9.15, 8.65], [2.96, 6.45, 8.51], [0.62, 3.51, 8.63], [-5.6, 10.36, 8.99], [0.5, 5.67, 9.16], [-11.63, 8.31, 10.01], [-4.63, 8.33, 10.05], [-2.38, 6.57, 9.91], [-8.31, 8.29, 9.98], [-1.13, 3.2, 10.08], [-6.59, 10.64, 10.86], [0.08, 6.32, 11.08], [-8.7, 10.12, 11.16], [-6.79, 13.19, 11.4], [-11.04, 9.0, 11.52], [2.17, 6.31, 11.68], [0.75, 4.04, 11.91], [-0.93, 2.83, 12.21], [3.04, 8.07, 12.42], [-5.07, 12.91, 12.57], [-8.16, 8.83, 12.74], [-7.99, 11.99, 12.79], [-6.98, 14.9, 12.83], [-2.16, 7.54, 13.57], [1.99, 4.6, 13.64], [1.78, 2.51, 14.38], [-3.55, 8.85, 14.42], [2.29, 7.63, 14.47], [-0.74, 3.65, 14.65], [-8.0, 9.68, 14.79], [-5.78, 12.45, 15.0], [-5.24, 14.44, 15.33], [-9.38, 8.29, 15.5], [-8.17, 13.22, 15.74], [0.12, 2.15, 15.82], [3.67, 7.55, 16.04], [0.12, 6.29, 16.15], [-5.24, 9.75, 16.33], [-8.76, 12.39, 17.18], [1.15, 4.13, 17.18], [-8.17, 10.71, 17.18], [-5.33, 12.39, 17.18], [1.78, 7.36, 17.18], [-0.74, 6.56, 18.04], [-5.78, 10.47, 18.21], [-5.78, 14.24, 18.33], [-9.69, 9.09, 18.54], [3.51, 4.96, 18.63], [-0.74, 2.17, 18.86], [3.69, 8.13, 19.04], [1.99, 6.96, 19.36], [0.12, 3.94, 19.57], [-7.99, 8.78, 19.72], [-5.24, 12.96, 19.89], [-2.15, 7.86, 19.94], [1.78, 2.51, 19.98], [-8.0, 11.66, 20.72], [-3.85, 8.73, 20.8], [-6.98, 14.9, 21.53], [2.29, 4.72, 21.57], [-0.63, 3.5, 21.62], [2.18, 7.78, 21.8], [-5.08, 13.81, 21.94], [-8.7, 8.32, 22.16], [-8.14, 10.32, 22.45], [-6.48, 12.45, 22.73], [0.6, 0.92, 22.73], [3.04, 6.28, 22.97], [0.76, 3.43, 23.22], [-5.79, 10.45, 23.28], [0.58, 5.6, 23.59], [0.06, 0.13, 24.19], [-4.59, 8.2, 24.37], [-5.07, 15.02, 24.21], [0.43, 8.23, 24.34], [-4.1, 11.48, 24.26], [-6.39, 10.36, 25.29], [-0.17, 6.46, 25.35], [-8.42, 9.94, 25.87], [-6.62, 13.83, 25.95], [-10.95, 9.23, 25.59], [2.03, 6.49, 26.38], [0.74, 3.95, 26.38], [-0.62, 2.38, 26.59], [2.53, 8.49, 26.98], [-4.8, 13.15, 26.61], [-7.93, 8.46, 27.38], [-8.01, 12.28, 26.62], [-6.85, 14.97, 27.69], [2.12, 4.81, 27.69], [-4.77, 3.89, 6.69], [-4.18, 6.09, 6.99], [-6.55, 4.74, 7.29], [-3.92, 12.06, 7.38], [-6.65, 8.01, 7.52], [-2.14, 5.68, 7.83], [0.04, 8.46, 7.88], [0.57, 10.46, 8.04], [-3.51, 4.15, 8.47], [-2.21, 9.15, 8.65], [-5.8, 6.45, 8.51], [-2.3, 11.77, 8.63], [-2.68, 2.1, 8.99], [-2.42, 13.93, 9.16], [-2.88, 8.31, 10.01], [4.12, 8.33, 10.05], [-5.3, 14.83, 9.91], [0.44, 8.29, 9.98], [-4.05, 11.46, 10.08], [2.17, 10.64, 10.86], [-8.68, 6.32, 11.08], [0.05, 10.12, 11.16], [-3.87, 4.93, 11.4], [-2.29, 9.0, 11.52], [-6.58, 6.31, 11.68], [-2.17, 12.3, 11.91], [-3.85, 11.08, 12.21], [-5.72, 8.07, 12.42], [-2.15, 4.65, 12.57], [0.59, 8.83, 12.74], [-5.07, 3.74, 12.79], [-4.06, 6.64, 12.83], [-5.08, 15.79, 13.57], [-0.93, 12.86, 13.64], [-1.14, 10.77, 14.38], [-0.63, 0.59, 14.42], [-6.47, 7.63, 14.47], [-3.65, 11.91, 14.65], [0.76, 9.68, 14.79], [-2.86, 4.19, 15.0], [-2.33, 6.19, 15.33], [-0.63, 8.29, 15.5], [-5.25, 4.96, 15.74], [-2.8, 10.41, 15.82], [-5.08, 7.55, 16.04], [-8.64, 6.29, 16.15], [3.51, 9.75, 16.33], [-5.84, 4.13, 17.18], [-1.77, 12.39, 17.18], [0.59, 10.71, 17.18], [-2.41, 4.13, 17.18], [-6.98, 7.36, 17.18], [-3.65, 14.82, 18.04], [-2.86, 2.21, 18.21], [-2.86, 5.98, 18.33], [-0.93, 9.09, 18.54], [-5.25, 4.96, 18.63], [-3.65, 10.43, 18.86], [-5.07, 8.13, 19.04], [-6.77, 6.96, 19.36], [-2.8, 12.2, 19.57], [0.77, 8.78, 19.72], [-2.33, 4.71, 19.89], [-10.91, 7.86, 19.94], [-1.14, 10.77, 19.98], [0.76, 11.66, 20.72], [4.91, 8.73, 20.8], [-4.06, 6.64, 21.53], [-6.47, 4.72, 21.57], [-3.55, 11.76, 21.62], [-6.57, 7.78, 21.8], [-2.16, 5.55, 21.94], [0.06, 8.32, 22.16], [0.61, 10.3, 22.46], [-3.52, 4.18, 22.72], [-2.34, 9.14, 22.81], [-5.72, 6.25, 22.96], [-2.18, 11.74, 23.2], [-2.78, 2.16, 23.37], [-2.41, 13.94, 23.42], [-2.81, 8.34, 24.3], [4.16, 8.26, 24.28], [-2.18, 6.69, 24.23], [-8.3, 8.34, 24.34], [-1.08, 3.11, 24.47], [2.16, 10.54, 25.23], [-8.85, 6.46, 25.28], [-0.07, 10.2, 25.47], [-3.45, 4.7, 26.06], [-2.34, 9.24, 25.7], [-6.47, 6.49, 25.75], [-2.12, 12.25, 25.96], [-3.92, 11.25, 26.4], [-5.23, 8.03, 26.46], [-2.34, 3.92, 27.73], [0.5, 8.98, 27.07], [-5.31, 3.87, 26.71], [-3.92, 6.53, 27.01], [-6.81, 5.14, 27.46], [-10.8, 9.4, 49.32], [-2.62, 4.85, 48.66], [-0.68, 11.72, 48.67], [2.83, 8.0, 49.31], [-0.04, 9.92, 47.18], [0.43, 2.39, 47.23], [2.38, 9.27, 47.25], [-1.99, 3.04, 47.16], [2.87, 7.9, 45.22], [-0.54, 11.36, 45.19], [-2.49, 4.47, 45.18], [-10.76, 9.27, 45.2], [-1.98, 3.06, 43.24], [2.38, 9.28, 43.24], [0.44, 2.4, 43.23], [-0.05, 9.95, 43.23], [-10.75, 9.25, 41.27], [-2.49, 4.46, 41.27], [-0.54, 11.35, 41.26], [2.87, 7.88, 41.26], [-0.05, 9.93, 39.3], [0.42, 2.39, 39.3], [2.37, 9.28, 39.29], [-2.01, 3.06, 39.29], [2.86, 7.87, 37.33], [-0.56, 11.34, 37.33], [-2.5, 4.46, 37.32], [-10.77, 9.25, 37.32], [-2.01, 3.05, 35.36], [2.35, 9.27, 35.36], [0.41, 2.39, 35.35], [-0.08, 9.94, 35.35], [-10.76, 9.25, 33.36], [-2.51, 4.43, 33.36], [-0.6, 11.37, 33.46], [2.89, 7.86, 33.4], [-0.06, 9.76, 31.65], [0.39, 2.3, 31.32], [2.39, 9.37, 31.52], [-1.98, 3.09, 31.32], [2.78, 7.85, 29.68], [1.04, 6.18, 30.16], [-2.48, 4.57, 29.36], [-10.83, 9.41, 29.18], [-3.02, 12.15, 49.32], [5.17, 7.6, 48.66], [1.26, 6.22, 48.67], [-6.9, 10.75, 49.31], [1.91, 4.41, 47.18], [-3.46, 13.4, 47.23], [-7.36, 12.02, 47.25], [-5.89, 14.05, 47.16], [-6.86, 10.65, 45.22], [1.4, 5.86, 45.19], [-6.39, 15.48, 45.18], [-2.98, 12.02, 45.2], [-5.87, 14.07, 43.24], [-7.35, 12.03, 43.24], [-3.45, 13.41, 43.23], [1.9, 4.44, 43.23], [-2.96, 12.0, 41.27], [-6.39, 15.47, 41.27], [1.4, 5.84, 41.26], [-6.87, 10.63, 41.26], [1.9, 4.43, 39.3], [-3.47, 13.4, 39.3], [-7.36, 12.03, 39.29], [-5.9, 14.07, 39.29], [-6.87, 10.62, 37.33], [1.39, 5.83, 37.33], [-6.39, 15.47, 37.32], [-2.99, 12.0, 37.32], [-5.9, 14.06, 35.36], [-7.38, 12.02, 35.36], [-3.48, 13.4, 35.35], [1.87, 4.43, 35.35], [-3.01, 12.05, 33.35], [-6.36, 15.46, 33.35], [1.39, 5.83, 33.42], [-6.89, 10.65, 33.36], [1.9, 4.34, 31.5], [-3.48, 13.5, 31.35], [-7.29, 12.07, 31.35], [-5.89, 14.14, 31.28], [-6.79, 10.84, 29.3], [-8.35, 8.9, 29.18], [-6.46, 15.57, 29.28], [-2.92, 11.92, 29.48], [-1.07, 6.64, 49.32], [-4.56, 10.36, 48.66], [-8.47, 8.97, 48.67], [-4.95, 5.25, 49.31], [-7.82, 7.17, 47.18], [-1.51, 7.89, 47.23], [-5.41, 6.52, 47.25], [-3.94, 8.55, 47.16], [-4.91, 5.15, 45.22], [-8.33, 8.61, 45.19], [-4.44, 9.97, 45.18], [-1.03, 6.51, 45.2], [-3.93, 8.56, 43.24], [-5.41, 6.53, 43.24], [-1.51, 7.91, 43.23], [-7.83, 7.19, 43.23], [-1.01, 6.49, 41.27], [-4.44, 9.96, 41.27], [-8.33, 8.59, 41.26], [-4.92, 5.13, 41.26], [-7.83, 7.18, 39.3], [-1.53, 7.9, 39.3], [-5.41, 6.53, 39.29], [-3.95, 8.57, 39.29], [-4.92, 5.11, 37.33], [-8.35, 8.58, 37.33], [-4.45, 9.96, 37.32], [-1.04, 6.5, 37.32], [-3.96, 8.55, 35.36], [-5.43, 6.52, 35.36], [-1.54, 7.9, 35.35], [-7.86, 7.18, 35.35], [-1.04, 6.45, 33.41], [-4.47, 9.98, 33.42], [-8.35, 8.58, 33.31], [-4.95, 5.12, 33.42], [-7.89, 7.29, 31.2], [-1.56, 7.77, 31.39], [-5.54, 6.51, 31.46], [-3.96, 8.45, 31.48], [-4.92, 5.03, 29.67], [-0.62, 11.5, 30.19], [-4.6, 10.26, 30.07], [-1.12, 6.66, 29.25]], "largest_force_eV_per_A": 0.079}, "notes_on_the_results": {"warnings": ["Bi₁₂GeO₂₀'s bare levels, and so the dipole, are those of its partly filled plane, and may be far from a real surface's. So may the line-up, where the crystals hardly bond.", "The crystals have begun to react or mix, and the values include that. These atoms have lost at least half of their shortest bonds to their own crystal, and are bonded to the other: 1 O of Bi₁₂GeO₂₀ (from Bi to Al).", "The comparison with measurements had no search of the whole zone, and took every spin–orbit shift from r²SCAN, so it doesn't test how the edges of Bi₁₂GeO₂₀ are found here."]}, "run_times": ["structure search with the learned potential PET-MAD and D3 (330 atoms): 854 s on 16 vCPUs (Intel Xeon).", "r²SCAN+rVV10 potentials and edges of a bulk crystal in our DFT code, 2 runs (4 to 33 atoms): 7 to 10 s each on 16 vCPUs (AMD EPYC, Intel Xeon).", "HSE06 band edges of a bulk crystal in our DFT code (33 atoms): 19 s on 60 vCPUs (AMD EPYC).", "HSE06 band edges of a bulk crystal in our DFT code (4 atoms): 9 s on 16 vCPUs (AMD EPYC).", "r²SCAN+rVV10 relaxation of a slab in our DFT code (330 atoms): 1,049 s on 60 vCPUs (Intel Xeon).", "r²SCAN+rVV10 single point of a slab in our DFT code (330 atoms): 494 s on 60 vCPUs (Intel Xeon).", "r²SCAN+rVV10 relaxation of a slab in our DFT code, 2 runs (132 to 198 atoms): 238 to 381 s each on 16 vCPUs (AMD EPYC).", "r²SCAN+rVV10 single point of a slab in our DFT code, 2 runs (132 to 198 atoms): 119 to 181 s each on 16 vCPUs (AMD EPYC).", "HSE06 band edges of Bi₁₂GeO₂₀, at listed points and over the zone, in our DFT code (33 atoms): 41 s on 16 vCPUs (AMD EPYC).", "HSE06 band edges of Bi₁₂GeO₂₀ over the zone, without and with spin–orbit coupling, each started from r²SCAN, in our DFT code (33 atoms): 782 s on 16 vCPUs (Intel Xeon).", "HSE06 band edges of AlGaAs₂, at listed points and over the zone, in our DFT code (4 atoms): 11 s on 16 vCPUs (AMD EPYC)."]}